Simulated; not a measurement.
{"formula": "Rb2Mg5P4", "space_group": "Cmcm", "property": "band gap", "method": {"name": "HSE06, without phonons or spin–orbit coupling, but for the values that name the coupling", "program": "dft", "known_error": "In our tests on 150 semiconductors to which it gave 1 to 4 eV, HSE06 missed the measured gap by 0.3 eV on average, and was up to about 1 eV too narrow in ionic ones."}, "notes": ["HSE06's band edges were sought on its k-mesh, at points where the ground state's bands lie at or near their edges, and where its own levels pointed to a narrower gap. So a place that symmetry doesn't fix is usually taken from those bands, and is only rough.", "Coordinates of k are in the reciprocal axes of the conventional cell."], "values": {"band_gap_eV": 2.7, "gap_type": "indirect, but nearly direct", "valence_top_at": "near k = (0.33, 0, 0)", "conduction_bottom_at": "Γ", "least_direct_gap_eV": 2.71, "least_direct_gap_at": "Γ", "band_gap_with_spin_orbit_eV": 2.7}, "structure": {"cell": {"a": 11.937, "b": 7.179, "c": 12.048}, "sites": [["Rb", "8e", 0.2108, 0, 0], ["Mg", "4c", 0, 0.0087, 0.25], ["Mg", "8f", 0, 0.3576, 0.6084], ["Mg", "8g", 0.1458, 0.3754, 0.25], ["P", "8f", 0, 0.2773, 0.0982], ["P", "8g", 0.1549, 0.7456, 0.25]], "relaxed_in": "r²SCAN", "starting_structure": "a guess, made by putting other elements into another crystal's structure, and relaxing or resizing it with learned potentials"}, "ground_state": {"method": "r²SCAN", "program": "dft", "energy_above_hull_meV_per_atom": 0, "band_gap_eV": 2.56, "magnetic_order": "none"}, "notes_on_the_results": {"notes": ["At their nearest, the two edges' k-points lie 0.18 Å⁻¹ apart.", "Spin–orbit coupling doesn't change the gap in r²SCAN on this structure, and so is taken not to change HSE06's."]}, "run_times": {"this_property": ["HSE06 single point with band energies (22 atoms, 24 k-points, bands at 6 k-points): 23 s on 32 vCPUs (AMD EPYC).", "r²SCAN+SOC single point with band energies (22 atoms, 16 k-points, with a search for the band edges over many further k-points): 22 s on 16 vCPUs (AMD EPYC).", "Together these used 18 vCPU-minutes.", "Of these, the runs added for a study of the band edges with spin–orbit coupling (methods run: r²SCAN+SOC) used 5.9 vCPU-minutes.", "A calculation may also rest on runs that weren't added for it."]}}